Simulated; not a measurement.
{"title": "Ordered monolayers of R–SH (R = ethyl) on bare TiN(100)", "method": "Plane-wave PAW DFT in VASP 6.6.1, at 0 K with no vibrations. rev-vdW-DF2 relaxed the structures, and r²SCAN+rVV10, optB88-vdW and BEEF-vdW are single points on those. The three vdW-DFs use VASP's recommended PAW datasets at 500 eV, and r²SCAN+rVV10 harder ones at 600 eV. The single points have real-space projectors, a dipole correction and on a metal a finer mesh of k-points than the relaxations. Smearing is Gaussian, of 0.15 eV on a metal and otherwise 0.03, and energies are extrapolated to none. At each density, rigid molecules with extended chains were packed from random starts, the learned potential PET-MAD-S with D3 relaxed and varied the best of those, and DFT relaxed the lowest few. The free molecule is the lowest of up to four conformers, with its chain extended.", "known_errors": "This kind of calculation missed our marks against measured monolayers, each of which was compared at its measured density, or else at the one with the lowest energy per molecule. For 33 layers the change of work function was off by 0.5 to 0.6 eV (69 to 87%, by the functional), mostly too negative, which is about as poor as guessing one value. Only 8 of those were measured from a clean face, and there rev-vdW-DF2 was off by 0.4 eV (56%). The tilts of 22 were off by 23° (109%), mostly too large. The thicknesses of 13 were off by 18%, and the densities of 18 by 19%, both mostly too small. The energies are unchecked. A second, harder search of 55 random layers found a packing over 0.1 eV lower for 3 of them, by up to 0.3 eV (16%). It moved their changes of work function, which depend strongly on the packing, by about 0.14 eV (12%) on average, and by up to 1.6 eV. Finer k-points moved 16 layers' energies by at most 0.02 eV (0.3% on average). The layer is a perfect crystal with at most three molecules in its cell, on a flat face. So small a cell can space the heads unevenly, which overstates a layer's crowding. A real layer has disordered chains, domains and pinholes, and may rebuild the face, as thiolates do on Cu, Ag and Au by binding adatoms. The search started from the stated form of the head, with acidic protons free to move, so another form may be lower. No barrier to forming the layer, or to its falling apart, was calculated. The energies leave out the entropy that a gas loses on binding, and any solvent, so they don't by themselves say which density forms. ", "face": {"name": "bare TiN(100)", "made": "The slab was cut from the bulk crystal, with 4 atomic layers. The lowest 2 are held at the bulk's places. It keeps the lattice constants of r²SCAN+rVV10, and was relaxed again in each layer's own cell."}, "molecule": {"formula": "C₂H₆S", "smiles": "SCC", "R": "ethyl"}, "equation": "R–SH → RS* + ½ H₂", "notation": "* marks what is on the face, and a negative energy is downhill from the clean face and the gas. A tilt is from the face's normal, and the thickness runs from the clean face's highest atom to each molecule's highest, both other than H, and is averaged over the cell's molecules. The change of work function is that of the vacuum level over the face, against that under the slab.", "layers": [{"molecules_per_nm²": 4.48, "area_per_molecule_Å²": 22.3, "molecules_in_the_cell": 2, "k_points": "6×6", "energy_of_the_equation_per_molecule_eV": {"rev-vdW-DF2": -1.25, "r²SCAN+rVV10": -1.39, "optB88-vdW": -1.39, "BEEF-vdW": -0.96}, "energy_per_area_in_rev-vdW-DF2_eV_per_nm²": -5.6, "change_of_work_function_eV": {"rev-vdW-DF2": 0.9, "r²SCAN+rVV10": 1.11, "optB88-vdW": 0.94, "BEEF-vdW": 1.05}, "work_function_of_the_clean_slab_eV": {"rev-vdW-DF2": 3.18, "r²SCAN+rVV10": 2.78, "optB88-vdW": 3.19, "BEEF-vdW": 3.14}, "thickness_Å": 4.1, "each_molecule's_bonds_to_the_face_Å": ["S–Ti 2.59, S–Ti 2.64", "S–Ti 2.56, S–Ti 2.69"], "packings_relaxed_with_the_potential": 64, "DFT's_other_packings_above_it_eV_per_molecule": [0.01, 0.07]}, {"molecules_per_nm²": 3.74, "area_per_molecule_Å²": 26.8, "molecules_in_the_cell": 1, "k_points": "7×10", "energy_of_the_equation_per_molecule_eV": {"rev-vdW-DF2": -1.24, "r²SCAN+rVV10": -1.39, "optB88-vdW": -1.38, "BEEF-vdW": -0.93}, "energy_per_area_in_rev-vdW-DF2_eV_per_nm²": -4.6, "change_of_work_function_eV": {"rev-vdW-DF2": 0.84, "r²SCAN+rVV10": 1.03, "optB88-vdW": 0.88, "BEEF-vdW": 0.98}, "work_function_of_the_clean_slab_eV": {"rev-vdW-DF2": 3.2, "r²SCAN+rVV10": 2.8, "optB88-vdW": 3.2, "BEEF-vdW": 3.15}, "thickness_Å": 3.7, "each_molecule's_bonds_to_the_face_Å": ["S–Ti 2.58, S–Ti 2.70"], "packings_relaxed_with_the_potential": 50, "DFT's_other_packings_above_it_eV_per_molecule": [0.0, 0.05]}, {"molecules_per_nm²": 3.2, "area_per_molecule_Å²": 31.2, "molecules_in_the_cell": 2, "k_points": "5×6", "energy_of_the_equation_per_molecule_eV": {"rev-vdW-DF2": -1.25, "r²SCAN+rVV10": -1.4, "optB88-vdW": -1.38, "BEEF-vdW": -0.95}, "energy_per_area_in_rev-vdW-DF2_eV_per_nm²": -4.0, "change_of_work_function_eV": {"rev-vdW-DF2": 0.75, "r²SCAN+rVV10": 0.93, "optB88-vdW": 0.79, "BEEF-vdW": 0.89}, "work_function_of_the_clean_slab_eV": {"rev-vdW-DF2": 3.18, "r²SCAN+rVV10": 2.79, "optB88-vdW": 3.19, "BEEF-vdW": 3.14}, "thickness_Å": 3.7, "each_molecule's_bonds_to_the_face_Å": ["S–Ti 2.56, S–Ti 2.71", "S–Ti 2.60, S–Ti 2.70"], "packings_relaxed_with_the_potential": 53, "DFT's_other_packings_above_it_eV_per_molecule": [0.01, 0.1]}], "between_the_densities": {"molecules_per_nm²_with_the_lowest_energy_per_molecule": {"rev-vdW-DF2": 4.48, "r²SCAN+rVV10": 3.2, "optB88-vdW": 4.48, "BEEF-vdW": 4.48}, "one_density_is_within_0.05_eV_of_the_lowest_in_every_method": true, "energy_of_each_added_molecule_eV": {"from 3.20 to 3.74 per nm²": {"rev-vdW-DF2": -1.2, "r²SCAN+rVV10": -1.3, "optB88-vdW": -1.3, "BEEF-vdW": -0.8}, "from 3.74 to 4.48 per nm²": {"rev-vdW-DF2": -1.3, "r²SCAN+rVV10": -1.4, "optB88-vdW": -1.5, "BEEF-vdW": -1.1}}, "note": "An added molecule's energy is a small difference between two layers, which magnifies their errors several times."}, "structure_of_one_layer": {"molecules_per_nm²": 4.48, "cell_Å": [[5.799, 3.314, 0.0], [-3.314, 5.799, 0.0], [0.0, 0.0, 30.0]], "atoms_Å": ["Ti -0.41 2.07 1.00 held", "N 1.66 2.49 1.00 held", "Ti 1.66 2.49 3.11 held", "N 3.73 2.90 3.11 held", "Ti 3.71 2.88 5.22", "N -0.00 -0.01 5.27", "Ti 0.00 -0.04 7.40", "N 2.96 7.01 7.31", "Ti 1.24 4.56 1.00 held", "N 3.31 4.97 1.00 held", "Ti 3.31 4.97 3.11 held", "N -0.41 2.07 3.11 held", "Ti -0.39 2.06 5.22", "N 1.65 2.49 5.27", "Ti 1.61 2.47 7.39", "N -1.24 6.21 7.47", "Ti 2.90 7.04 1.00 held", "N -0.83 4.14 1.00 held", "Ti -0.83 4.14 3.11 held", "N 1.24 4.56 3.11 held", "Ti 1.22 4.57 5.23", "N 3.31 4.97 5.24", "Ti 3.31 4.97 7.21", "N 3.66 2.93 7.26", "Ti -1.24 6.21 1.00 held", "N 0.83 6.63 1.00 held", "Ti 0.83 6.63 3.11 held", "N 2.90 7.04 3.11 held", "Ti 2.92 7.07 5.23", "N -0.82 4.14 5.28", "Ti -0.78 4.14 7.39", "N -0.45 2.01 7.27", "Ti 3.73 2.90 1.00 held", "N 0.00 0.00 1.00 held", "Ti 0.00 0.00 3.11 held", "N -1.24 6.21 3.11 held", "Ti -1.24 6.21 5.27", "N 0.83 6.63 5.28", "Ti 0.83 6.68 7.38", "N 1.28 4.62 7.29", "S 0.35 3.13 9.55", "C 1.34 4.35 10.49", "C 1.92 3.73 11.76", "H 2.15 4.73 9.84", "H 0.69 5.21 10.73", "H 1.12 3.37 12.42", "H 2.52 4.47 12.31", "H 2.57 2.88 11.51", "S 4.77 2.34 9.55", "C 6.07 1.73 10.69", "C 6.90 2.88 11.25", "H 5.56 1.19 11.50", "H 6.71 1.01 10.16", "H 7.44 3.41 10.44", "H 7.64 2.50 11.97", "H 6.26 3.63 11.75"]}, "run_times": ["rev-vdW-DF2 relaxation of a molecule in VASP, with the learned potential PET-MAD-S choosing the steps, 3 runs (2 to 9 atoms): 160 to 535 s each on 8 vCPUs (AMD EPYC, Intel Xeon).", "single points of a molecule in VASP, in rev-vdW-DF2, optB88-vdW, BEEF-vdW, 2 runs (2 to 9 atoms): 206 to 409 s each on 8 vCPUs (AMD EPYC).", "single points of a molecule in VASP, in r²SCAN+rVV10, 2 runs (2 to 9 atoms): 183 to 461 s each on 8 vCPUs (AMD EPYC).", "search over packings with the learned potential PET-MAD-S and D3, 2 runs (56 to 72 atoms): 225 to 252 s each on 32 vCPUs (AMD EPYC).", "rev-vdW-DF2 relaxation in VASP, with the learned potential PET-MAD-S choosing the steps, 8 runs (56 to 72 atoms): 808 to 2,801 s each on 32 vCPUs (AMD EPYC, Intel Xeon).", "rev-vdW-DF2 relaxation in VASP, with the learned potential PET-MAD-S choosing the steps, 8 runs (24 to 40 atoms): 766 to 2,616 s each on 16 vCPUs (AMD EPYC).", "single points in VASP, in rev-vdW-DF2, optB88-vdW, BEEF-vdW, 4 runs (56 to 72 atoms): 1,938 to 3,813 s each on 32 vCPUs (AMD EPYC).", "single points in VASP, in rev-vdW-DF2, optB88-vdW, BEEF-vdW, 4 runs (24 to 40 atoms): 1,914 to 3,334 s each on 16 vCPUs (AMD EPYC, Intel Xeon).", "single points in VASP, in r²SCAN+rVV10, 6 runs (24 to 72 atoms): 1,775 to 5,818 s each on 32 vCPUs (AMD EPYC, Intel Xeon).", "single points in VASP, in rev-vdW-DF2, with spin, 2 runs (56 to 72 atoms): 1,077 to 1,729 s each on 32 vCPUs (AMD EPYC, Intel Xeon).", "search over packings with the learned potential PET-MAD-S and D3 (32 atoms): 121 s on 16 vCPUs (Intel Xeon).", "single points in VASP, in rev-vdW-DF2, with spin (32 atoms): 829 s on 16 vCPUs (AMD EPYC)."]}